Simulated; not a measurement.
{"property": "segregation of a dopant, solute or vacancy to a planar fault", "host": "Ge", "host_structure": "diamond-cubic", "fault": "extrinsic stacking fault on (1 1 1)", "guest": "Si on a site of Ge, neutral", "series": ["Guests on sites of Ge at the extrinsic stacking fault on (1 1 1) in diamond-cubic Ge"], "definition": "A segregation energy is that of the cell with the guest at a site, less that with it at the reference, 11.1 Å from the fault's middle. A negative one means that the fault binds the guest. The record is for this charge alone, which needn't be the stable one.", "method": "r²SCAN in VASP 6.6.1, with plane waves and PAW, in a fixed periodic cell of 168 sites, in which the faults lie 23 Å apart and the guest 13.9 Å from its images. The learned potential PET-MAD, which knows no charge, relaxed 24 starts, with the guest or its neighbours pushed off each site. r²SCAN relaxed every atom, from each ideal site, shaken and without symmetry. It took the PAW files Ge and Si, and our own optimiser moved the atoms. Any Bader charges are critic2's, on VASP's grid, and any moments are within the PAW spheres. The plane waves had a cutoff of 350 eV, with Gaussian smearing of 0.01 eV, and energies are taken to zero width. The k-mesh was 2×2×1, shifted off Γ. Each final structure was run with and without spin, unless it had closed shells and a gap of over 0.4 eV, and the lower state kept. HSE06 and PBEsol repeated the main sites as single points on r²SCAN's structures, at 350 and 350 eV. The structures were scaled by 1.004 for PBEsol, which brings the pure host to that functional's own volume. HSE06 began from r²SCAN's spin, at the one k-point (¼, ¼, ¼) and with a coarser grid for the orbitals, and its energies add r²SCAN's change from those to its own mesh and grid. There is no spin–orbit coupling, and no vibration or temperature. Neighbours are listed out to 3.00 Å, or to 1.22 times the nearest one's distance if that is more. The clean fault's and the perfect crystal's values are from smaller cells, with their own meshes and cutoffs.", "known_errors": "No segregation energy has been checked against a measurement. Wider or longer cells moved ten guests' energies by 0.003 eV (3%) on average, and at most by 0.019. A search with about three times the starts, and harder shakes, changed one of 32 cases drawn at random by over 0.01 eV: an interstitial H, by 0.08. None of those guests had a lone pair. Any checks and tests that are quoted were made in another program, our DFT code, on like cells. On 33 cases in semiconductors, the two programs' segregation energies differed on average by 0.005 eV (2%) in r²SCAN and 0.004 (2%) in HSE06, and at most by 0.04 of 1.5 eV.", "segregation_energy_on_the_site_nearest_the_fault's_middle_eV": {"r2SCAN": -0.009, "HSE06": -0.008, "PBEsol": -0.011}, "agreement": "A method is within 0.01 of zero, so the sign is unsure. They span 0.003, or 32% of their mean size.", "sites": [{"height_ang": -1.23, "segregation_energy_eV": {"r2SCAN": -0.009, "HSE06": -0.008, "PBEsol": -0.011}, "r2SCAN": {"without_the_guest": {"stacking": "cubic", "neighbours_ang": "4 Ge at 2.459"}, "neighbours_ang": "2 Ge at 2.416, 2 Ge at 2.420", "move_off_the_site_ang": 0.0, "bader_charge_e": 0.3, "gap_on_a_mesh_that_misses_the_band_edges_eV": 0.87}}, {"height_ang": -2.05, "segregation_energy_eV": {"r2SCAN": 0.01, "HSE06": 0.01, "PBEsol": 0.009}, "r2SCAN": {"without_the_guest": {"stacking": "hexagonal", "neighbours_ang": "3 Ge at 2.460, 1 Ge at 2.480"}, "neighbours_ang": "3 Ge at 2.419, 1 Ge at 2.440", "move_off_the_site_ang": 0.0, "bader_charge_e": 0.3, "gap_on_a_mesh_that_misses_the_band_edges_eV": 0.87}}, {"height_ang": -4.53, "segregation_energy_eV": {"r2SCAN": 0.01}, "r2SCAN": {"without_the_guest": {"stacking": "hexagonal", "neighbours_ang": "3 Ge at 2.460, 1 Ge at 2.480"}, "neighbours_ang": "3 Ge at 2.419, 1 Ge at 2.441", "move_off_the_site_ang": 0.0, "bader_charge_e": 0.3, "gap_on_a_mesh_that_misses_the_band_edges_eV": 0.86}}, {"height_ang": -5.35, "segregation_energy_eV": {"r2SCAN": -0.004}, "r2SCAN": {"without_the_guest": {"stacking": "cubic", "neighbours_ang": "4 Ge at 2.460"}, "neighbours_ang": "4 Ge at 2.419", "move_off_the_site_ang": 0.0, "bader_charge_e": 0.3, "gap_on_a_mesh_that_misses_the_band_edges_eV": 0.86}}, {"height_ang": -8.63, "segregation_energy_eV": {"r2SCAN": 0.0}, "r2SCAN": {"without_the_guest": {"stacking": "cubic", "neighbours_ang": "4 Ge at 2.460"}, "neighbours_ang": "4 Ge at 2.418", "move_off_the_site_ang": 0.0, "bader_charge_e": 0.3, "gap_on_a_mesh_that_misses_the_band_edges_eV": 0.86}}, {"height_ang": -11.09, "role": "the reference", "stands_at_eV": 0.0, "r2SCAN": {"without_the_guest": {"stacking": "cubic", "neighbours_ang": "4 Ge at 2.460"}, "neighbours_ang": "4 Ge at 2.419", "move_off_the_site_ang": 0.0, "bader_charge_e": 0.3, "gap_on_a_mesh_that_misses_the_band_edges_eV": 0.86}}], "change_in_the_fault's_energy_for_each_percent_of_those_sites_mJ_per_m2": {"about": "It's an estimate for dilute guests spread at random, with no segregation. One part sums the energies on the 8 atomic planes of Ge nearest the fault, and is uncertain by about 0.5, from the reference alone. The other is from the clean intrinsic fault's energies in our DFT code under biaxial strains of ±2%, as each per cent changes the lattice by −0.048%, taken as alike along all axes.", "r2SCAN": -0.3, "its_parts": {"from_the_sites": 0.2, "from_the_lattice": -0.5}}, "relaxation_volume_at_the_reference_from_the_cell's_pressure_r2SCAN_ang3": -3.3, "clean_fault_r2SCAN": {"energy_mJ_per_m2": 71.8, "expansion_along_the_normal_ang": 0.043, "volume_for_each_site_ang3": 22.95}, "perfect_crystal_r2SCAN": {"space_group": "Fd-3m (227)", "unstrained_cell_to_which_the_indices_refer": {"a_ang": 5.68, "b_ang": 5.68, "c_ang": 5.68, "alpha": 90.0, "beta": 90.0, "gamma": 90.0}, "bulk_modulus_at_fixed_shape_and_sites_GPa": 73, "unstrained_gap_on_its_own_denser_mesh_eV": 0.37}, "structures_r2SCAN": {"about": "The atoms are those nearest the guest, in Å from it, with z along the fault's normal.", "cell_ang": [[12.049, -6.957, 0.0], [0.0, 13.913, 0.0], [0.0, 0.0, 22.998]], "at_a_height_of_-1.23_ang": ["Si 0.000 0.000 0.000", "Ge 0.002 0.001 2.414", "Ge -1.974 -1.140 -0.807", "Ge 1.976 -1.140 -0.807", "Ge 0.001 2.281 -0.807", "Ge -2.001 1.157 3.269", "Ge 0.001 -2.312 3.269", "Ge 2.004 1.157 3.269", "Ge 2.003 3.469 0.002", "Ge 4.006 0.000 0.002", "Ge -2.002 -3.470 0.002", "Ge 2.003 -3.470 0.002", "Ge -4.006 0.000 0.002", "Ge -2.003 3.469 0.002", "Ge -2.001 -1.155 -3.292", "Ge 2.004 -1.155 -3.292", "Ge 0.002 2.313 -3.292", "Ge 0.000 0.000 -4.130"], "at_the_reference": ["Si 0.000 0.000 0.000", "Ge 1.975 1.138 -0.806", "Ge 0.000 -2.280 -0.806", "Ge 0.001 -0.001 2.419", "Ge -1.976 1.141 -0.806", "Ge -2.001 -1.157 3.269", "Ge 0.002 2.312 3.270", "Ge 2.002 3.468 0.001", "Ge -2.003 -3.468 0.001", "Ge 0.000 -2.313 -3.270", "Ge -4.005 0.000 0.001", "Ge 2.003 1.156 -3.270", "Ge -2.004 1.157 -3.270", "Ge -2.002 3.469 0.001", "Ge 4.007 0.000 0.000", "Ge 2.004 -1.157 3.271", "Ge 2.004 -3.470 0.000"]}, "run_times": ["r²SCAN relaxation of the perfect crystal, in VASP (2 atoms): 169 s on 16 vCPUs (AMD EPYC).", "r²SCAN relaxation of a fault, with single points of it and of the perfect crystal, in VASP (14 atoms): 325 s on 32 vCPUs (AMD EPYC).", "a search of a guest's sites and forms on the learned potential PET-MAD (168 atoms): 68 s on 16 vCPUs (AMD EPYC).", "r²SCAN runs of the wide cell without a guest, in VASP, 2 runs (168 atoms): 360 to 1,621 s each on 32 vCPUs (AMD EPYC).", "r²SCAN relaxation and single point of a guest at one site, in VASP, 6 runs (168 atoms): 906 to 1,143 s each on 32 vCPUs (AMD EPYC).", "HSE06 single points on r²SCAN's structures, in VASP, 3 runs (168 atoms): 1,514 to 2,159 s each on 32 vCPUs (AMD EPYC, Intel Xeon).", "PBEsol search for the perfect crystal's volume, in VASP (2 atoms): 15 s on 16 vCPUs (AMD EPYC).", "PBEsol single points on r²SCAN's structures, in VASP, 3 runs (168 atoms): 164 to 183 s each on 32 vCPUs (AMD EPYC)."]}